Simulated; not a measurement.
{"series": "Adsorption of ethyl compounds, EtX, on a free monolayer of WS₂", "what_changes": "the head group X", "about": "These values are gathered from the members' own records, and the series may have further members that aren't given here. A pair of members is compared in the methods that have both. The methods disagree on it if two put it in opposite orders, each by more than any stated margin, and it's otherwise too close to tell if one is within that margin. Signs are counted likewise. A percentage is null where the mean size is within the margin. Agreement between methods doesn't show that they're right.", "quantities": [{"quantity": "adsorption energy, in eV", "methods_and_checks": ["Plane-wave PAW DFT, with one adsorbate in a periodic slab's cell. A learned potential proposed the poses, r²SCAN+rVV10 relaxed the best, and the other functionals took its lowest structure, which they relaxed again on metals and left as it was elsewhere, so another form may be lower in them. Each value is for the lowest structure found in which the adsorbate stays whole, counted from the clean slab and the free adsorbate, and is negative for binding. A member that reacted in every start, or in effect in its lowest structure, is missing. Reactions weren't searched for and no barrier was calculated, so a member with no remark on a lower product may be only metastable too. Members can also differ in their cell, as each one's coverage shows, and unlike surfaces in their slab's thickness and in how fully they're ended."], "members": [{"member": "C2H6", "note": "0.7 per nm²; no bond to the surface; its class is unchecked against measurements", "r²SCAN+rVV10": -0.19, "rev-vdW-DF2": -0.19, "RPBE-D3": -0.25, "HSE06-D3": -0.29, "ωB97M-V": -0.24}, {"member": "EtOH", "note": "0.7 per nm²; no bond to the surface; its class is unchecked against measurements", "r²SCAN+rVV10": -0.29, "rev-vdW-DF2": -0.27, "RPBE-D3": -0.3, "HSE06-D3": -0.37, "ωB97M-V": -0.33}, {"member": "EtSH", "note": "0.7 per nm²; no bond to the surface; its class is unchecked against measurements", "r²SCAN+rVV10": -0.33, "rev-vdW-DF2": -0.33, "RPBE-D3": -0.39, "HSE06-D3": -0.5, "ωB97M-V": -0.39}], "agreement": {"margin": 0.05, "all methods": {"on_each_member's_sign": {"agree": 3, "disagree": 0}, "on_each_pair's_order": {"agree": 1, "disagree": 0, "too_close_to_tell": 2}}, "rev-vdW-DF2 against r²SCAN+rVV10": {"on_each_member's_sign": {"agree": 3, "disagree": 0}, "on_each_pair's_order": {"agree": 2, "disagree": 0, "too_close_to_tell": 1}, "mean_difference": 0.00667, "mean_absolute_difference_as_percent_of_the_mean_size": 2.5, "mean_absolute_difference_in_changes_between_members_as_percent_of_their_mean_size": 14.3}, "RPBE-D3 against r²SCAN+rVV10": {"on_each_member's_sign": {"agree": 3, "disagree": 0}, "on_each_pair's_order": {"agree": 1, "disagree": 0, "too_close_to_tell": 2}, "mean_difference": -0.0433, "mean_absolute_difference_as_percent_of_the_mean_size": 16.0, "mean_absolute_difference_in_changes_between_members_as_percent_of_their_mean_size": 35.7}, "HSE06-D3 against r²SCAN+rVV10": {"on_each_member's_sign": {"agree": 3, "disagree": 0}, "on_each_pair's_order": {"agree": 2, "disagree": 0, "too_close_to_tell": 1}, "mean_difference": -0.117, "mean_absolute_difference_as_percent_of_the_mean_size": 43.2, "mean_absolute_difference_in_changes_between_members_as_percent_of_their_mean_size": 64.3}, "ωB97M-V against r²SCAN+rVV10": {"on_each_member's_sign": {"agree": 3, "disagree": 0}, "on_each_pair's_order": {"agree": 2, "disagree": 0, "too_close_to_tell": 1}, "mean_difference": -0.05, "mean_absolute_difference_as_percent_of_the_mean_size": 18.5, "mean_absolute_difference_in_changes_between_members_as_percent_of_their_mean_size": 14.3}}}]}